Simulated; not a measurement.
{"series": "NH₂ replaced by X (4.5 per nm², or 1 for each (1×1) cell of the unreconstructed face), on β-Si₃N₄(10-10) with 4.5 NH₂ and 4.5 NH per nm²", "what_changes": "the halogen X", "about": "These values are gathered from the members' own records, and the series may have further members that aren't given here. A pair of members is compared in the methods that have both. The methods disagree on it if two put it in opposite orders, each by more than any stated margin, and it's otherwise too close to tell if one is within that margin. Signs are counted likewise. A percentage is null where the mean size is within the margin. Agreement between methods doesn't show that they're right.", "quantities": [{"quantity": "the mean energy of NH₂(surface) + HX(g) → X(surface) + NH₃(g), in eV", "methods_and_checks": ["r²SCAN+rVV10, on the lowest structures that a search on learned potentials and DFT's relaxations found. A mean or a change counts from the starting surface. RPBE, rev-vdW-DF2 and HSE06 are single points on the r²SCAN+rVV10 structures and lattice, and of those only rev-vdW-DF2 has dispersion. The cell keeps the untreated lattice, so a modified layer can be strained. Energies have no zero-point, thermal or spin–orbit terms, and none is a barrier. These values haven't been checked against measurements."], "members": [{"member": "F", "note": "The added atoms lie on the surface, and break none of its back bonds.", "r²SCAN+rVV10": -1.03, "RPBE": -1.09, "rev-vdW-DF2": -0.95, "HSE06": -1.03}, {"member": "Cl", "note": "The added atoms lie on the surface, and break none of its back bonds.", "r²SCAN+rVV10": -0.19, "RPBE": -0.21, "rev-vdW-DF2": -0.19, "HSE06": -0.18}, {"member": "Br", "note": "The added atoms lie on the surface, and break none of its back bonds.", "r²SCAN+rVV10": 0.0, "RPBE": -0.01, "rev-vdW-DF2": -0.02, "HSE06": 0.03}], "agreement": {"margin": 0.03, "all methods": {"on_each_member's_sign": {"agree": 2, "disagree": 0, "too_close_to_tell": 1}, "on_each_pair's_order": {"agree": 3, "disagree": 0}}, "RPBE against r²SCAN+rVV10": {"on_each_member's_sign": {"agree": 2, "disagree": 0, "too_close_to_tell": 1}, "on_each_pair's_order": {"agree": 3, "disagree": 0}, "mean_difference": -0.03, "mean_absolute_difference_as_percent_of_the_mean_size": 7.4, "mean_absolute_difference_in_changes_between_members_as_percent_of_their_mean_size": 4.9}, "rev-vdW-DF2 against r²SCAN+rVV10": {"on_each_member's_sign": {"agree": 2, "disagree": 0, "too_close_to_tell": 1}, "on_each_pair's_order": {"agree": 3, "disagree": 0}, "mean_difference": 0.02, "mean_absolute_difference_as_percent_of_the_mean_size": 8.2, "mean_absolute_difference_in_changes_between_members_as_percent_of_their_mean_size": 9.7}, "HSE06 against r²SCAN+rVV10": {"on_each_member's_sign": {"agree": 2, "disagree": 0, "too_close_to_tell": 1}, "on_each_pair's_order": {"agree": 3, "disagree": 0}, "mean_difference": 0.0133, "mean_absolute_difference_as_percent_of_the_mean_size": 3.3, "mean_absolute_difference_in_changes_between_members_as_percent_of_their_mean_size": 2.9}}}, {"quantity": "the rise of the vacuum level over the slab's inside, in eV", "methods_and_checks": ["r²SCAN+rVV10, on the lowest structures that a search on learned potentials and DFT's relaxations found. A mean or a change counts from the starting surface. RPBE, rev-vdW-DF2 and HSE06 are single points on the r²SCAN+rVV10 structures and lattice, and of those only rev-vdW-DF2 has dispersion. The cell keeps the untreated lattice, so a modified layer can be strained. Energies have no zero-point, thermal or spin–orbit terms, and none is a barrier. These values haven't been checked against measurements."], "members": [{"member": "F", "r²SCAN+rVV10": 1.79, "RPBE": 1.73, "rev-vdW-DF2": 1.74, "HSE06": 1.85}, {"member": "Cl", "r²SCAN+rVV10": 1.62, "RPBE": 1.58, "rev-vdW-DF2": 1.55, "HSE06": 1.64}, {"member": "Br", "r²SCAN+rVV10": 1.68, "RPBE": 1.62, "rev-vdW-DF2": 1.58, "HSE06": 1.68}], "agreement": {"margin": 0.03, "all methods": {"on_each_member's_sign": {"agree": 3, "disagree": 0}, "on_each_pair's_order": {"agree": 2, "disagree": 0, "too_close_to_tell": 1}}, "RPBE against r²SCAN+rVV10": {"on_each_member's_sign": {"agree": 3, "disagree": 0}, "on_each_pair's_order": {"agree": 3, "disagree": 0}, "mean_difference": -0.0533, "mean_absolute_difference_as_percent_of_the_mean_size": 3.1, "mean_absolute_difference_in_changes_between_members_as_percent_of_their_mean_size": 11.8}, "rev-vdW-DF2 against r²SCAN+rVV10": {"on_each_member's_sign": {"agree": 3, "disagree": 0}, "on_each_pair's_order": {"agree": 2, "disagree": 0, "too_close_to_tell": 1}, "mean_difference": -0.0733, "mean_absolute_difference_as_percent_of_the_mean_size": 4.3, "mean_absolute_difference_in_changes_between_members_as_percent_of_their_mean_size": 29.4}, "HSE06 against r²SCAN+rVV10": {"on_each_member's_sign": {"agree": 3, "disagree": 0}, "on_each_pair's_order": {"agree": 3, "disagree": 0}, "mean_difference": 0.0267, "mean_absolute_difference_as_percent_of_the_mean_size": 1.6, "mean_absolute_difference_in_changes_between_members_as_percent_of_their_mean_size": 35.3}}}]}